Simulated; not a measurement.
{"formula": "PdP2O7", "space_group": "P2_1/c", "property": "phonon spectrum", "method": {"name": "harmonic phonons by finite displacements in r²SCAN", "program": "The DFT code for the forces and phonopy 4.13 for the interpolation, with our own scripts for the force constants and sums", "known_error": "In our tests of r²SCAN on insulators without moments, the highest optical frequency at Γ, without any longitudinal shift, was typically 1.3% from the measured one (91 crystals) and the entropy at 298 K 1.2% (62), with nine in ten within about 6 and 4%, but one soft polar mode was 30% too low."}, "notes": ["The force constants are from frozen waves at 8 distinct wavevectors, on a superlattice that is at least 14 Å across.", "The LO–TO splitting is from Born charges and ε∞ found by perturbation theory with r²SCAN.", "The sums over the modes are given whether or not the crystal survives to each temperature, and leave out anharmonicity and thermal expansion.", "An instability between the calculated wavevectors could be missed, as could a weak one to a uniform strain.", "The Debye temperature is that of a Debye spectrum with the same mean frequency, and can lie far from the usual one, which rests on the sound waves.", "The dispersion's lines are in the reciprocal axes of the conventional cell, and run from Γ up to the wave that doubles the primitive cell. A point with * is interpolated, which is least sure for the lowest branches, and can make a real mode imaginary. At ζ = 0 the longitudinal modes have their shift for that direction. Only the lowest and the highest modes are listed, and … stands for the rest.", "Wavevectors q are in the reciprocal axes of the conventional cell.", "The remaining notes are on the crystal's structure and ground state.", "In our tests on compounds of Rh, Ir, Pd, Pt or Au with oxygen or a halogen, the gap in r²SCAN was typically 30 to 50% narrower than HSE06's, which may itself be too wide."], "values": {"has_imaginary_modes": false, "highest_frequency_cm-1": 1173, "optical_frequencies_at_gamma_cm-1": [99, 110, 113, 116, 118, 123, 129, 131, 143, 150, 160, 161, 164, 166, 183, 186, 186, 187, 201, 201, 207, 210, 214, 216, 229, 232, 232, 239, 254, 258, 262, 268, 273, 281, 294, 298, 300, 307, 312, 316, 323, 354, 356, 356, 357, 365, 376, 394, 399, 406, 408, 430, 435, 441, 449, 458, 462, 465, 470, 480, 483, 491, 493, 500, 502, 505, 514, 519, 520, 530, 532, 551, 553, 565, 567, 573, 586, 591, 594, 596, 596, 624, 634, 636, 645, 748, 750, 757, 762, 915, 918, 959, 963, 976, 977, 997, 1001, 1013, 1014, 1015, 1016, 1023, 1026, 1028, 1032, 1055, 1056, 1058, 1072, 1075, 1086, 1089, 1104, 1112, 1158, 1168, 1173], "frequencies_at_zone_boundary_cm-1": {"q = (0, 0, 1/2)": [66, 66, 88, 88, 110, 110, 118, 118, 135, 135, 140, 140, 145, 145, 158, 158, 168, 168, 174, 174, 189, 189, 201, 201, 213, 213, 230, 230, 240, 240, 246, 246, 255, 255, 273, 273, 278, 278, 297, 297, 321, 321, 329, 329, 350, 350, 355, 355, 379, 379, 388, 388, 418, 418, 424, 424, 459, 459, 465, 465, 472, 472, 478, 478, 484, 484, 505, 505, 508, 508, 512, 512, 518, 518, 550, 550, 578, 578, 587, 587, 602, 602, 614, 614, 624, 624, 629, 629, 749, 749, 760, 760, 920, 920, 944, 944, 1000, 1000, 1010, 1010, 1015, 1015, 1025, 1025, 1031, 1031, 1036, 1036, 1063, 1063, 1071, 1071, 1085, 1085, 1105, 1105, 1153, 1153, 1166, 1166], "q = (1/2, 0, 0)": [70, 77, 82, 85, 98, 107, 108, 111, 120, 130, 139, 147, 159, 166, 170, 174, 178, 181, 182, 187, 190, 194, 197, 206, 207, 214, 216, 216, 234, 236, 247, 248, 250, 257, 267, 271, 279, 296, 302, 305, 318, 318, 319, 331, 337, 338, 341, 345, 370, 380, 381, 382, 409, 417, 420, 423, 455, 458, 464, 468, 476, 478, 480, 480, 487, 492, 497, 504, 510, 513, 515, 522, 528, 536, 548, 557, 572, 576, 581, 586, 595, 602, 603, 614, 623, 632, 632, 637, 748, 750, 751, 755, 921, 922, 942, 953, 976, 977, 998, 1001, 1015, 1018, 1018, 1022, 1031, 1040, 1050, 1056, 1062, 1077, 1077, 1081, 1083, 1084, 1102, 1105, 1146, 1149, 1160, 1165], "q = (0, 1/2, 0)": [74, 74, 89, 89, 97, 97, 102, 102, 120, 120, 132, 132, 159, 159, 168, 168, 171, 171, 187, 187, 191, 191, 206, 206, 220, 220, 226, 226, 231, 231, 245, 245, 253, 253, 262, 262, 283, 283, 299, 299, 325, 325, 332, 332, 336, 336, 351, 351, 375, 375, 394, 394, 415, 415, 419, 419, 460, 460, 466, 466, 474, 474, 484, 484, 486, 486, 501, 501, 511, 511, 514, 514, 530, 530, 539, 539, 575, 575, 584, 584, 605, 605, 607, 607, 625, 625, 635, 635, 755, 755, 757, 757, 930, 930, 936, 936, 999, 999, 1010, 1010, 1016, 1016, 1018, 1018, 1028, 1028, 1044, 1044, 1053, 1053, 1063, 1063, 1093, 1093, 1107, 1107, 1156, 1156, 1164, 1164], "q = (1/2, 1/2, 1/2)": [77, 77, 93, 93, 104, 104, 108, 108, 126, 126, 135, 135, 153, 153, 164, 164, 175, 175, 192, 192, 194, 194, 210, 210, 211, 211, 218, 218, 237, 237, 244, 244, 259, 259, 263, 263, 286, 286, 297, 297, 310, 310, 322, 322, 347, 347, 358, 358, 360, 360, 395, 395, 403, 403, 436, 436, 446, 446, 457, 457, 471, 471, 480, 480, 496, 496, 501, 501, 514, 514, 522, 522, 538, 538, 560, 560, 569, 569, 581, 581, 587, 587, 596, 596, 632, 632, 643, 643, 747, 747, 757, 757, 914, 914, 976, 976, 980, 980, 999, 999, 1014, 1014, 1018, 1018, 1025, 1025, 1036, 1036, 1061, 1061, 1076, 1076, 1081, 1081, 1095, 1095, 1152, 1152, 1168, 1168], "q = (0, 1/2, 1/2)": [77, 77, 86, 86, 90, 90, 95, 95, 136, 136, 143, 143, 150, 150, 152, 152, 170, 170, 175, 175, 194, 194, 199, 199, 224, 224, 226, 226, 239, 239, 248, 248, 264, 264, 270, 270, 285, 285, 289, 289, 324, 324, 340, 340, 341, 341, 353, 353, 381, 381, 385, 385, 411, 411, 420, 420, 455, 455, 464, 464, 471, 471, 480, 480, 488, 488, 506, 506, 509, 509, 512, 512, 525, 525, 543, 543, 578, 578, 587, 587, 600, 600, 603, 603, 626, 626, 632, 632, 752, 752, 761, 761, 924, 924, 941, 941, 976, 976, 999, 999, 1013, 1013, 1016, 1016, 1034, 1034, 1051, 1051, 1070, 1070, 1076, 1076, 1082, 1082, 1105, 1105, 1156, 1156, 1158, 1158], "q = (1/2, 0, 1/2)": [78, 78, 93, 93, 110, 110, 119, 119, 125, 125, 143, 143, 155, 155, 164, 164, 171, 171, 181, 181, 201, 201, 208, 208, 214, 214, 217, 217, 237, 237, 242, 242, 254, 254, 262, 262, 280, 280, 298, 298, 316, 316, 327, 327, 341, 341, 346, 346, 376, 376, 384, 384, 416, 416, 425, 425, 460, 460, 463, 463, 472, 472, 484, 484, 485, 485, 498, 498, 510, 510, 532, 532, 538, 538, 539, 539, 574, 574, 583, 583, 604, 604, 612, 612, 626, 626, 636, 636, 749, 749, 754, 754, 927, 927, 939, 939, 999, 999, 1014, 1014, 1015, 1015, 1021, 1021, 1026, 1026, 1046, 1046, 1055, 1055, 1074, 1074, 1092, 1092, 1102, 1102, 1150, 1150, 1162, 1162], "q = (1/2, 1/2, 0)": [79, 79, 98, 98, 111, 111, 123, 123, 131, 131, 142, 142, 158, 158, 166, 166, 174, 174, 178, 178, 189, 189, 203, 203, 208, 208, 228, 228, 232, 232, 247, 247, 254, 254, 260, 260, 281, 281, 301, 301, 314, 314, 326, 326, 342, 342, 353, 353, 374, 374, 382, 382, 416, 416, 426, 426, 464, 464, 468, 468, 477, 477, 478, 478, 480, 480, 496, 496, 507, 507, 519, 519, 526, 526, 560, 560, 578, 578, 582, 582, 605, 605, 612, 612, 622, 622, 637, 637, 750, 750, 753, 753, 917, 917, 948, 948, 999, 999, 1015, 1015, 1017, 1017, 1025, 1025, 1028, 1028, 1038, 1038, 1061, 1061, 1070, 1070, 1086, 1086, 1095, 1095, 1152, 1152, 1163, 1163]}, "dispersion_cm-1": {"(ζ, 0, 0)": {"ζ = 0": [0, 0, 0, 99, 110, 113, 116, 118, 123, 130, 131, 143, 150, 160, 161, 164, 166, "…", 1112, 1154, 1158, 1168, 1173], "ζ = 1/4*": [37, 38, 74, 101, 105, 108, 112, 116, 130, 132, 139, 143, 146, 154, 162, "…", 1110, 1152, 1156, 1161, 1172], "ζ = 1/2": [70, 77, 82, 85, 98, 107, 108, 111, 120, 130, 139, 147, 159, 166, 170, "…", 1105, 1146, 1149, 1160, 1165]}, "(0, ζ, 0)": {"ζ = 0": [0, 0, 0, 99, 110, 114, 116, 118, 123, 129, 131, 143, 151, 160, 161, 165, 166, "…", 1112, 1146, 1158, 1168, 1173], "ζ = 1/4*": [39, 54, 58, 97, 100, 104, 108, 109, 121, 126, 133, 151, 153, 158, 161, "…", 1110, 1149, 1157, 1166, 1170], "ζ = 1/2": [74, 74, 89, 89, 97, 97, 102, 102, 120, 120, 132, 132, 159, 159, 168, 168, 171, 171, 187, 187, 191, 191, 206, 206, 220, 220, 226, 226, 231, 231, "…", 1063, 1063, 1093, 1093, 1107, 1107, 1156, 1156, 1164, 1164]}, "(0, 0, ζ)": {"ζ = 0": [0, 0, 0, 99, 110, 113, 116, 118, 123, 129, 131, 143, 150, 160, 161, 164, 166, "…", 1112, 1146, 1158, 1168, 1173], "ζ = 1/4*": [33, 47, 62, 98, 105, 107, 114, 127, 129, 134, 135, 137, 151, 154, 161, "…", 1109, 1148, 1157, 1167, 1170], "ζ = 1/2": [66, 66, 87, 87, 110, 110, 118, 118, 135, 135, 140, 140, 145, 145, 158, 158, 168, 168, 174, 174, 189, 189, 201, 201, 213, 213, 230, 230, 240, 240, "…", 1071, 1071, 1085, 1085, 1105, 1105, 1153, 1153, 1166, 1166]}}, "density_of_states": {"bin_width_cm-1": 100, "percent_of_modes": [4, 15, 14, 11, 12, 12, 5, 3, 0, 5, 14, 4]}, "mean_frequency_cm-1": 523, "mean_frequency_by_element_cm-1": {"Pd": 269, "P": 619, "O": 532}, "debye_temperature_of_the_mean_frequency_K": 1004, "widest_gap_cm-1": 151, "branch_groups": [{"branches": 88, "range_cm-1": [0, 651], "kinetic_energy_percent": {"O": 70, "P": 16, "Pd": 14}}, {"branches": 4, "range_cm-1": [745, 763], "kinetic_energy_percent": {"O": 51, "P": 48}}, {"branches": 24, "range_cm-1": [914, 1112], "kinetic_energy_percent": {"O": 74, "P": 26}}, {"branches": 4, "range_cm-1": [1138, 1173], "kinetic_energy_percent": {"O": 61, "P": 39}}], "zero_point_energy_meV_per_atom": 97.3, "vibrational_free_energy_meV_per_atom": {"50 K": 97, "100 K": 96, "200 K": 90, "298 K": 78, "600 K": 12, "1000 K": -127}, "vibrational_entropy_J_per_K_mol_atoms": {"50 K": 0.7, "100 K": 3.1, "200 K": 8.9, "298 K": 14.3, "600 K": 27.3, "1000 K": 38.8}, "isochoric_heat_capacity_J_per_K_mol_atoms": {"50 K": 1.8, "100 K": 5.5, "200 K": 11.5, "298 K": 15.5, "600 K": 21.3, "1000 K": 23.4}, "isochoric_specific_heat_at_298_K_J_per_g_K": 0.553, "mean_on_site_force_constant_N_per_m": {"Pd": 621, "P": 920, "O": 367}, "rms_displacement_along_one_axis_at_298_K_Å": {"Pd": 0.058, "P": 0.066, "O": 0.09}, "rms_displacement_along_one_axis_at_0_K_Å": {"Pd": 0.03, "P": 0.039, "O": 0.057}, "rms_displacement_by_axis_at_298_K_Å": {"Pd": {"a": 0.062, "b": 0.058, "c": 0.056}, "P": {"a": 0.065, "b": 0.068, "c": 0.066}, "O": {"a": 0.092, "b": 0.087, "c": 0.093}}}, "structure": {"cell": {"a": 7.101, "b": 7.869, "c": 9.391, "beta": 113.19}, "sites": [["Pd", "2a", 0, 0, 0], ["Pd", "2d", 0.5, 0, 0.5], ["P", "4e", 0.0676, 0.1782, 0.3199], ["P", "4e", 0.3453, 0.747, 0.2078], ["O", "4e", 0.0576, 0.1866, 0.1544], ["O", "4e", 0.1226, 0.1412, 0.8829], ["O", "4e", 0.1513, 0.6301, 0.1821], ["O", "4e", 0.199, 0.0352, 0.4207], ["O", "4e", 0.277, 0.5996, 0.6011], ["O", "4e", 0.4472, 0.7142, 0.8809], ["O", "4e", 0.5007, 0.6372, 0.1761]], "relaxed_in": "r²SCAN", "starting_structure": "a guess, made by putting other elements into another crystal's structure, and relaxing or resizing it with learned potentials"}, "ground_state": {"method": "r²SCAN", "program": "dft", "energy_above_hull_meV_per_atom": 0, "magnetic_order": "none"}, "notes_on_the_results": {"notes": ["The optical frequencies at Γ are without the shift of the longitudinal modes, which takes none above the highest.", "The zone's boundary is listed only where a wave doubles the cell. The softest mode there has 43% of its kinetic energy on O, 34% on Pd and 23% on P, and moves the atoms mostly along a. O moves furthest."]}, "run_times": {"this_property": ["r²SCAN single point, 283 runs: from 11 s (40 atoms, 48 k-points) to 1.9 min (80 atoms, 24 k-points) on 16 vCPUs, summing to 2.7 h.", "r²SCAN DFPT permittivity and Born charges with their ground state (40 atoms, 48 k-points, further k-points of its own for the field's response): 3.4 min on 16 vCPUs (AMD EPYC).", "phonopy, phonon spectrum and thermal properties from given force constants (40 atoms): 14 s on 4 vCPUs (AMD EPYC).", "phonopy, phonon density of states from given force constants (40 atoms): 6 s on 4 vCPUs (AMD EPYC).", "phonopy, phonon dispersion from given force constants (40 atoms): 3 s on 4 vCPUs (AMD EPYC).", "Together these used 45 vCPU-hours."]}}